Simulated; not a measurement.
{"formula": "LaAgAs", "space_group": "P6_3/mmc", "property": "plasma frequency and Fermi velocity", "method": {"name": "r²SCAN", "program": "The DFT code and BoltzTraP2 26.3.1", "known_error": "In our tests on 28 metals, its plasma frequencies missed the measured ones by 13% in the median and were mostly too high, most of all in the magnets Fe and FeSn, at 1.7 and 2.6 times the measured."}, "notes": ["BoltzTraP2 interpolated the bands from 135 irreducible k-points. The sums over the Fermi surface are at 300 K, without spin–orbit coupling. The plasma frequency is Drude's, unscreened. All electrons are taken to have one mean free path λ, which isn't calculated. Correlations that make electrons heavier are left out.", "These are the figures of the magnetic order that is given, and can change much with that order."], "caution": "The crystal's structure or ground state is in some doubt; see the notes after the results.", "values": {"plasma_frequency_eV": 3.14, "rms_fermi_velocity_1e5_m_per_s": 3.31, "resistivity_times_mean_free_path_1e-16_ohm_m2": 18.2, "lowest_plasma_frequency_eV": 2.6, "highest_plasma_frequency_eV": 3.38, "resistivity_times_mean_free_path_along_best_axis_1e-16_ohm_m2": 16.1, "resistivity_times_mean_free_path_along_worst_axis_1e-16_ohm_m2": 25.0, "spin_polarisation_of_current_percent": 11}, "structure": {"cell": {"a": 4.439, "c": 8.413}, "sites": [["La", "2a", 0, 0, 0], ["Ag", "2c", "1/3", "2/3", 0.25], ["As", "2d", "1/3", "2/3", 0.75]], "relaxed_in": "r²SCAN", "starting_structure": "a guess, made by putting other elements into a known structure and scaling its cell"}, "ground_state": {"method": "r²SCAN", "program": "dft", "energy_above_hull_meV_per_atom": 305, "magnetic_order": "ferromagnetic", "kind_of_order_is_decided_in_this_method": false}, "notes_on_the_results": {"notes": ["The plasma frequency is 3.38 eV in the ab plane and 2.60 along c, with a root mean square of 3.14.", "The resistivity times λ is 16.1 × 10⁻¹⁶ Ω m² in the ab plane and 25.0 along c, with a harmonic mean of 18.2.", "The mean plasma frequency is 2.34 eV for the majority spin and 2.10 eV for the minority spin, which add in squares. In these sums the two spins have 0.29 and 0.54 states per eV and atom, with root-mean-square velocities of 4.19 and 2.74 × 10⁵ m/s. With one relaxation time, the current's spin polarisation is 11%, in favour of the majority spin.", "The remaining notes are on the crystal's structure and ground state.", "The magnetic order is undecided, since the lowest states are too close to rank with confidence. DFT often gives a metal weak moments that the real one lacks, so this one's may not be real."]}, "run_times": {"this_property": ["r²SCAN single point with band energies (6 atoms, 726 k-points, bands at 64 k-points, spin-polarised): 33 s on 4 vCPUs (AMD EPYC).", "r²SCAN single point with band energies, 2 runs (6 atoms, 726 k-points, spin-polarised): 14 s (bands at 135 k-points) and 21 s (bands at 320 k-points) on 16 vCPUs (AMD EPYC).", "BoltzTraP2, band interpolation and Boltzmann transport, 2 runs (6 atoms, 6 bands): 4 s (64 irreducible k-points) and 5 s (135 irreducible k-points) on 4 vCPUs (AMD EPYC).", "Together these used 12 vCPU-minutes."]}}